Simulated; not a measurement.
{"formula": "Hf2Mn2Al", "space_group": "P4/mbm", "property": "orbital make-up of the electronic states", "method": {"name": "r²SCAN, with Löwdin's projections of the states", "program": "our DFT code", "known_error": "In our tests on 61 crystals, our DFT code and VASP agreed within 0.05 eV on a centre and 1 point on a share nine times in ten, but another choice of orbitals often changes a share by 10 to 60% of itself, and typically moves a centre by 0.1 eV, or by 0.3 for an early metal's d and 0.7 for a metal's p."}, "notes": ["Our DFT code projects the states on free atoms' orbitals, made orthogonal by Löwdin's method, and our own script averages over energy, so counts and shares are approximate.", "A shell's centre is the mean energy of the middle 80% of its filled states, over all its element's atoms, and its marks are the means around their 10% and 90% points. Its count includes its share of the bonds, so a formally empty shell has one too.", "Energies are from the Fermi level, and states are counted down to −12 eV, or −17 for Hf 5d and Al 3p. A shell may have gaps between its marks, so its centre is a mean and needn't be a level. Weight in a distant band can pull a mark far out, and the centre too.", "Densities of states are of both spins, and are converged to about 5%, except beside narrow peaks and in dips. Those at the Fermi level are averaged over about 0.1 eV, so beside a steep edge they take in its tail.", "The rest of the states lies in shells that aren't named, such as most elements' outer s, or in no orbital, as between the atoms. Most metals' empty p shells aren't projected on, so their neighbours' counts and shares take in part of that weight.", "These states are calculated without spin–orbit coupling, which would split Hf 5d.", "The remaining notes are on the crystal's structure and ground state.", "r²SCAN can give a metal moments that are too large, or that the real one lacks, and can choose the wrong order.", "r²SCAN's large moments on Mn made several metals' volumes over 5% too large in our tests."], "structure": {"cell": {"a": 6.903, "c": 3.653}, "sites": [["Hf", "4g", 0.1691, 0.6691, 0], ["Mn", "4h", 0.3696, 0.8696, 0.5], ["Al", "2b", 0, 0, 0.5]], "relaxed_in": "r²SCAN", "starting_structure": "a guess, made by putting other elements into a known structure and scaling its cell"}, "values": {"filled_shells": {"Hf 5d": {"electrons_per_atom": 3.2, "centre_eV": -2.17, "lower_mark_eV": -4.5, "upper_mark_eV": -0.5}, "Mn 3d": {"electrons_per_atom": 5.7, "centre_eV": -2.55, "lower_mark_eV": -3.9, "upper_mark_eV": -0.9}, "Al 3p": {"electrons_per_atom": 2.5, "centre_eV": -2.76, "lower_mark_eV": -5.4, "upper_mark_eV": -0.6}}, "states_at_the_fermi_level_per_eV_per_atom": 0.63, "mean_states_per_eV_per_atom_in_ranges_from_the_fermi_level": {"−1.5 to 0 eV": 0.83, "−0.3 to 0 eV": 0.57, "0 to 0.3 eV": 0.78, "0 to 1.5 eV": 0.78}, "shares_at_the_fermi_level_percent": {"Hf 5d": 47, "Mn 3d": 29, "Al 3p": 9, "the rest": 15}, "states_at_the_fermi_level_per_eV_per_atom_of_its_element": {"Hf 5d": 0.74, "Mn 3d": 0.45, "Al 3p": 0.29}}, "ground_state": {"method": "r²SCAN", "program": "our DFT code", "energy_above_hull_meV_per_atom": 129, "magnetic_order": "ferromagnetic"}, "notes_on_the_results": {"notes": ["Within 1.5 eV of the Fermi level the density of states, per eV and atom and averaged over about 0.1 eV, is highest (1.24) at +1.40 eV. Within 1.5 eV of the Fermi level it is lowest (0.42) at +0.65 eV."]}, "run_times": {"this_property": ["Our DFT code, r²SCAN single point with density of states (10 atoms, 250 k-points, 1,800-point k-mesh for the density of states, spin-polarised): 53 s on 16 vCPUs (AMD EPYC)."]}}